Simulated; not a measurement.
{"material": "P2₁/m In₆S₇(001) on Pnma MoO₃(100)", "family": "junctions of semiconductors and insulators", "design": {"substrate": "MoO3", "film": "In6S7", "fit": 1}, "method": "One abrupt interface between two stoichiometric slabs in vacuum, at 0 K, with the film strained to the substrate. Indices are on the axes of each space group's standard setting. Each crystal was relaxed beforehand in r²SCAN+rVV10 in VASP. The learned potential PET-MAD ranked its faces and endings, and with D3 chose the arrangement, and but for magnetic metals and some other magnets set the film's thinning and inner displacements and each slab's far face, which DFT holds as they are. r²SCAN+rVV10 in our DFT code (PAW, 480 eV, dipole correction) relaxed up to 6 Å on each side of the interface, and the same atoms of each slab alone, for up to three pairs of endings. The values are those of the pair with the highest work of separation less the cost of its two cuts, which is the potential's less what the bare slabs gain in DFT. Band edges are those of the unstrained bulk crystals in HSE06, plus any spin–orbit shift from r²SCAN in VASP, lined up by the atoms' potentials in each slab's middle, and followed to the interface along any field there.", "check_against_measurements": {"summary": "The valence offsets were compared with published measurements on 103 pairs, whatever face was measured, and the conduction offsets on 40, many of them derived from measured gaps. They were 0.91 and 0.93 eV off (root mean square). Half of the valence offsets were within 0.38 eV, but 19 missed by over 1 eV, and the worst by 3.9 eV. Sorted afterwards, those with a face that is said to be made neutral by a partly filled plane, or with a warning of a field, did no better than predicting no change, and those with a gap of over 6 eV were about 1.2 eV off. The work and the dipole are unchecked. About a fifth of the library was added after this comparison: most of its magnets, ordered alloys and semimetals, every crystal of over 24 atoms, and those with Pr, Nd or a noble gas.", "properties": {"valence offset": {"bar": "missed, with a mean error in a change of 0.92 eV, against a bar of 0.35 and 1.76 for predicting no change", "least_change_taken_as_resolved": "0.95 eV"}, "conduction offset": {"bar": "missed, with a mean error in a change of 0.70 eV, against a bar of 0.35 and 1.42 for predicting no change", "least_change_taken_as_resolved": "0.95 eV"}}}, "warnings": ["Only those faces of In₆S₇ that have small cells were tried, so it may have one of lower energy.", "Nothing tests how far the two crystals would react in time, or whether this interface could be grown. Other faces, endings or oxygen contents can give very different values."], "caution": "Some of these results are doubtful; see the notes after them.", "substrate": {"formula": "MoO3", "space_group": "Pnma", "lattice_lengths_A": [13.616, 3.687, 3.901], "face": "(100)", "cells_in_the_ending": 1, "outer_planes_before_relaxing": "O, MoO at 1.8 Å, O at 2.2 Å", "on_the_relaxed_bare_face": "each element's outermost atom lies at a depth of 0.0 Å for O and 1.7 Å for Mo", "hse06_gap_eV": 3.2, "r2scan_rvv10_gap_without_spin_orbit_coupling_eV": 2.25, "spin_orbit_coupling_included": true, "bare_ionisation_energy_eV": 9.58, "bare_electron_affinity_eV": 6.37}, "film": {"formula": "In6S7", "space_group": "P2_1/m", "lattice_lengths_A": [9.13, 3.886, 17.212], "face": "(001)", "cells_in_the_ending": 1, "outer_planes_before_relaxing": "S, In at 0.9 Å, S at 1.6 Å, In at 2.1 Å (the cut goes through a plane of S₂, and leaves it partly filled, with S)", "on_the_relaxed_bare_face": "each element's outermost atom lies at a depth of 0.0 Å for S and 1.0 Å for In", "note": "The lattice lengths are the unstrained crystal's, and the bare levels the strained film's.", "hse06_gap_eV": 0.71, "r2scan_rvv10_gap_without_spin_orbit_coupling_eV": 0.34, "spin_orbit_coupling_included": true, "bare_ionisation_energy_eV": 5.52, "bare_electron_affinity_eV": 4.81}, "fit": "2 cells of In₆S₇(001) on 5 of MoO₃(100), with [010] along [001], in 71.9 Å² and 224 atoms; the film is strained by +1.0% and +0.4% in the plane and −0.6% along its normal", "values": {"valence_offset_eV": 2.82, "conduction_offset_eV": 0.33, "work_of_separation_J_per_m2": 0.29, "shortest_distance_across_A": 2.33, "interface_dipole_eV": -1.23, "alignment": "staggered (type II), with the lower conduction edge in MoO₃ and the higher valence edge in In₆S₇"}, "standard_errors": {"valence_offset_eV": 0.2, "conduction_offset_eV": 0.2, "interface_dipole_eV": 0.2}, "definitions": {"valence_offset_eV": "The film's valence edge less the substrate's.", "conduction_offset_eV": "The film's conduction edge less the substrate's.", "work_of_separation_J_per_m2": "The energy to part the interface into two relaxed slabs, with the film still strained.", "shortest_distance_across_A": "The shortest distance between an atom of the substrate and one of the film.", "interface_dipole_eV": "How far joining raises the film's levels against the substrate's, from where a common vacuum level puts them.", "standard_errors": "Rough allowances for tied endings, a field in a slab, charge in r²SCAN's bands or a semimetal's gap on the k-mesh. They aren't statistical, and leave out the method's own error."}, "search": ["the learned potential PET-MAD, with D3's dispersion, relaxed 32 placings, and has a work of separation of 0.34 J/m² for this one", "MoO₃ ends, before relaxing and in one cell of its face, in O, MoO at 1.8 Å, O at 2.2 Å", "In₆S₇ ends, before relaxing and in one cell of its face, in S, In at 0.9 Å, S at 1.6 Å, In at 2.1 Å (the cut goes through a plane of S₂, and leaves it partly filled, with S)"], "other_endings": [], "bonding": "shortest distance across 2.33 Å (In–O, the film's atom first); contacts within 1.17 times their covalent radii and 0.7 Å of both atoms' shortest: In–O 2.8 per nm² at 2.33–2.40 Å", "structure": {"cell_A": [[0.0, 3.901, 0.0], [-18.434, 0.0, 0.0], [0.0, 0.0, 69.12]], "symbols": "O Mo O O O O Mo O O Mo O O O O Mo O O Mo O O O O Mo O O Mo O O O O Mo O O Mo O O O O Mo O O Mo O O O O Mo O O Mo O O O O Mo O O Mo O O O O Mo O O Mo O O O O Mo O O Mo O O O O Mo O O Mo O O O O Mo O O Mo O O O O Mo O O Mo O O O O Mo O O Mo O O O O Mo O O Mo O O O O Mo O S In S In S In S In S In S S In In S S In S In S In S In S In S S In S In S In S In S In S S In In S S In S In S In S In S In S S In S In S In S In S In S S In In S S In S In S In S In S In S S In S In S In S In S In S S In In S S In S In S In S In S In S", "substrate_atoms": 120, "positions_from_the_learned_potential_A": [[-13.83, 0.11, 7.35], [-13.83, 0.28, 9.0], [-13.83, 2.02, 9.22], [-11.99, 3.89, 9.54], [-13.83, 0.0, 11.38], [-11.99, 1.88, 11.68], [-11.98, 3.61, 11.91], [-11.98, 3.77, 13.57], [-13.83, 1.82, 14.17], [-13.83, 1.65, 15.83], [-13.83, 3.82, 16.06], [-11.98, 1.95, 16.36], [-13.83, 1.95, 18.18], [-11.98, 0.08, 18.49], [-11.98, 2.25, 18.71], [-11.98, 2.08, 20.38], [-13.83, 0.13, 20.97], [-13.81, 0.28, 22.63], [-13.8, 2.01, 22.9], [-11.97, 3.89, 23.21], [-13.8, 3.89, 25.18], [-11.98, 1.88, 25.48], [-11.99, 3.6, 25.68], [-12.0, 3.78, 27.38], [-10.14, 0.11, 7.35], [-10.14, 0.28, 9.0], [-10.14, 2.02, 9.22], [-8.3, 3.89, 9.54], [-10.14, 0.0, 11.38], [-8.3, 1.88, 11.68], [-8.3, 3.61, 11.91], [-8.3, 3.77, 13.57], [-10.14, 1.82, 14.17], [-10.14, 1.65, 15.83], [-10.14, 3.82, 16.06], [-8.3, 1.95, 16.36], [-10.14, 1.95, 18.18], [-8.3, 0.08, 18.49], [-8.3, 2.25, 18.71], [-8.3, 2.08, 20.38], [-10.14, 0.13, 20.97], [-10.14, 0.27, 22.64], [-10.13, 2.0, 22.9], [-8.3, 3.89, 23.23], [-10.17, 3.9, 25.14], [-8.3, 1.89, 25.44], [-8.31, 3.63, 25.67], [-8.37, 3.78, 27.34], [-6.45, 0.11, 7.35], [-6.45, 0.28, 9.0], [-6.46, 2.02, 9.22], [-4.61, 3.89, 9.54], [-6.46, 0.0, 11.38], [-4.61, 1.88, 11.68], [-4.61, 3.61, 11.91], [-4.61, 3.77, 13.57], [-6.45, 1.82, 14.17], [-6.45, 1.65, 15.83], [-6.45, 3.82, 16.06], [-4.61, 1.95, 16.36], [-6.45, 1.95, 18.18], [-4.61, 0.08, 18.49], [-4.61, 2.25, 18.71], [-4.61, 2.08, 20.38], [-6.45, 0.13, 20.97], [-6.48, 0.28, 22.64], [-6.47, 2.01, 22.9], [-4.64, 3.9, 23.25], [-6.44, 3.89, 25.2], [-4.6, 1.88, 25.32], [-4.56, 3.59, 25.47], [-4.16, 3.81, 27.13], [-2.77, 0.11, 7.35], [-2.77, 0.28, 9.0], [-2.77, 2.02, 9.22], [-0.93, 3.89, 9.54], [-2.77, 0.0, 11.38], [-0.93, 1.88, 11.68], [-0.92, 3.61, 11.91], [-0.92, 3.77, 13.57], [-2.77, 1.82, 14.17], [-2.77, 1.65, 15.83], [-2.77, 3.82, 16.06], [-0.92, 1.95, 16.36], [-2.77, 1.95, 18.18], [-0.92, 0.08, 18.49], [-0.92, 2.25, 18.71], [-0.92, 2.08, 20.38], [-2.77, 0.13, 20.97], [-2.77, 0.31, 22.63], [-2.8, 2.04, 22.85], [-0.93, 0.01, 23.13], [-2.74, 0.0, 24.89], [-0.93, 1.88, 25.29], [-0.93, 3.61, 25.49], [-0.94, 3.8, 27.16], [-17.52, 0.11, 7.35], [-17.52, 0.28, 9.0], [-17.52, 2.02, 9.22], [-15.67, 3.89, 9.54], [-17.52, 0.0, 11.38], [-15.67, 1.88, 11.68], [-15.67, 3.61, 11.91], [-15.67, 3.77, 13.57], [-17.51, 1.82, 14.17], [-17.51, 1.65, 15.83], [-17.51, 3.82, 16.06], [-15.67, 1.95, 16.36], [-17.51, 1.95, 18.18], [-15.67, 0.08, 18.49], [-15.67, 2.25, 18.71], [-15.67, 2.08, 20.38], [-17.51, 0.13, 20.97], [-17.51, 0.31, 22.63], [-17.49, 2.04, 22.85], [-15.64, 0.0, 23.21], [-17.54, 0.0, 24.91], [-15.66, 1.88, 25.31], [-15.73, 3.61, 25.5], [-16.06, 3.79, 27.13], [-6.92, 3.76, 61.77], [-8.36, 1.81, 60.75], [-0.87, 3.76, 60.54], [-5.56, 3.76, 59.65], [-6.89, 1.81, 58.64], [-2.85, 3.76, 58.97], [-2.1, 1.81, 57.5], [-8.79, 3.73, 57.11], [-4.95, 3.77, 56.12], [-3.5, 1.82, 55.29], [-7.91, 1.8, 55.06], [-1.89, 3.74, 54.09], [-6.44, 3.73, 54.06], [-0.22, 1.85, 53.02], [-4.78, 1.84, 52.99], [-7.97, 3.79, 52.03], [-3.16, 3.76, 51.79], [-1.71, 1.81, 50.97], [-7.4, 1.83, 49.78], [-4.73, 3.77, 49.73], [-3.89, 1.81, 48.32], [-18.33, 3.76, 48.13], [-1.33, 1.8, 47.23], [-5.95, 1.81, 46.7], [-7.65, 3.77, 45.96], [-3.1, 3.77, 45.27], [-18.41, 1.81, 45.08], [-4.65, 1.81, 44.39], [-6.35, 3.76, 43.65], [-1.75, 3.78, 43.11], [-3.19, 1.82, 42.22], [-8.41, 3.76, 42.03], [-7.56, 1.81, 40.61], [-4.9, 3.75, 40.56], [-1.36, 3.77, 39.38], [-18.35, 1.82, 38.55], [-4.33, 1.8, 38.32], [-7.52, 3.74, 37.35], [-2.86, 3.73, 37.32], [-5.85, 1.85, 36.28], [-1.2, 1.84, 36.25], [-4.38, 3.79, 35.29], [-8.8, 3.76, 35.05], [-7.34, 1.81, 34.23], [-3.5, 1.84, 33.04], [-0.99, 3.78, 32.8], [-0.33, 1.82, 31.23], [-5.42, 3.79, 31.84], [-6.84, 1.84, 30.99], [-2.55, 1.84, 30.0], [-4.23, 3.79, 29.42], [-5.81, 1.84, 28.77], [-16.14, 3.76, 61.77], [-17.58, 1.81, 60.75], [-10.09, 3.76, 60.54], [-14.78, 3.76, 59.65], [-16.1, 1.81, 58.64], [-12.06, 3.76, 58.97], [-11.31, 1.81, 57.5], [-18.01, 3.73, 57.11], [-14.17, 3.77, 56.12], [-12.72, 1.82, 55.29], [-17.13, 1.8, 55.06], [-11.1, 3.74, 54.09], [-15.66, 3.73, 54.06], [-9.44, 1.85, 53.02], [-14.0, 1.84, 52.99], [-17.19, 3.79, 52.03], [-12.38, 3.76, 51.79], [-10.93, 1.81, 50.97], [-16.62, 1.83, 49.78], [-13.95, 3.77, 49.73], [-13.1, 1.81, 48.32], [-9.11, 3.76, 48.13], [-10.55, 1.8, 47.23], [-15.16, 1.81, 46.7], [-16.86, 3.77, 45.96], [-12.32, 3.77, 45.27], [-9.19, 1.81, 45.08], [-13.87, 1.81, 44.39], [-15.56, 3.76, 43.65], [-10.97, 3.78, 43.11], [-12.4, 1.82, 42.22], [-17.63, 3.76, 42.03], [-16.78, 1.81, 40.61], [-14.12, 3.75, 40.56], [-10.58, 3.77, 39.38], [-9.13, 1.82, 38.55], [-13.54, 1.8, 38.32], [-16.73, 3.74, 37.35], [-12.07, 3.73, 37.32], [-15.07, 1.85, 36.28], [-10.41, 1.84, 36.25], [-13.6, 3.79, 35.29], [-18.01, 3.76, 35.05], [-16.56, 1.81, 34.23], [-12.93, 1.83, 33.05], [-10.37, 3.78, 33.05], [-9.51, 1.83, 31.62], [-14.73, 3.77, 31.67], [-16.0, 1.82, 30.59], [-11.56, 1.82, 30.22], [-13.09, 3.77, 29.46], [-14.5, 1.82, 28.6]], "relaxed_positions_A": [[-13.83, 0.11, 7.35], [-13.83, 0.28, 9.0], [-13.83, 2.02, 9.22], [-11.99, 3.89, 9.54], [-13.83, 0.0, 11.38], [-11.99, 1.88, 11.68], [-11.98, 3.61, 11.91], [-11.98, 3.77, 13.57], [-13.83, 1.82, 14.17], [-13.83, 1.65, 15.83], [-13.83, 3.82, 16.06], [-11.98, 1.95, 16.36], [-13.83, 1.95, 18.18], [-11.98, 0.08, 18.49], [-11.98, 2.25, 18.71], [-11.98, 2.08, 20.38], [-13.83, 0.13, 20.97], [-13.82, 0.3, 22.64], [-13.81, 2.03, 22.86], [-11.98, 3.91, 23.21], [-13.83, 3.89, 25.05], [-11.99, 1.89, 25.38], [-11.99, 3.63, 25.55], [-12.01, 3.8, 27.25], [-10.14, 0.11, 7.35], [-10.14, 0.28, 9.0], [-10.14, 2.02, 9.22], [-8.3, 3.89, 9.54], [-10.14, 0.0, 11.38], [-8.3, 1.88, 11.68], [-8.3, 3.61, 11.91], [-8.3, 3.77, 13.57], [-10.14, 1.82, 14.17], [-10.14, 1.65, 15.83], [-10.14, 3.82, 16.06], [-8.3, 1.95, 16.36], [-10.14, 1.95, 18.18], [-8.3, 0.08, 18.49], [-8.3, 2.25, 18.71], [-8.3, 2.08, 20.38], [-10.14, 0.13, 20.97], [-10.14, 0.29, 22.64], [-10.14, 2.02, 22.86], [-8.3, 3.91, 23.19], [-10.16, 3.89, 25.02], [-8.31, 1.89, 25.38], [-8.31, 3.65, 25.61], [-8.39, 3.78, 27.27], [-6.45, 0.11, 7.35], [-6.45, 0.28, 9.0], [-6.46, 2.02, 9.22], [-4.61, 3.89, 9.54], [-6.46, 0.0, 11.38], [-4.61, 1.88, 11.68], [-4.61, 3.61, 11.91], [-4.61, 3.77, 13.57], [-6.45, 1.82, 14.17], [-6.45, 1.65, 15.83], [-6.45, 3.82, 16.06], [-4.61, 1.95, 16.36], [-6.45, 1.95, 18.18], [-4.61, 0.08, 18.49], [-4.61, 2.25, 18.71], [-4.61, 2.08, 20.38], [-6.45, 0.13, 20.97], [-6.47, 0.29, 22.64], [-6.47, 2.03, 22.87], [-4.64, 3.92, 23.21], [-6.44, 3.88, 25.11], [-4.6, 1.89, 25.31], [-4.57, 3.63, 25.47], [-4.19, 3.81, 27.12], [-2.77, 0.11, 7.35], [-2.77, 0.28, 9.0], [-2.77, 2.02, 9.22], [-0.93, 3.89, 9.54], [-2.77, 0.0, 11.38], [-0.93, 1.88, 11.68], [-0.92, 3.61, 11.91], [-0.92, 3.77, 13.57], [-2.77, 1.82, 14.17], [-2.77, 1.65, 15.83], [-2.77, 3.82, 16.06], [-0.92, 1.95, 16.36], [-2.77, 1.95, 18.18], [-0.92, 0.08, 18.49], [-0.92, 2.25, 18.71], [-0.92, 2.08, 20.38], [-2.77, 0.13, 20.97], [-2.77, 0.32, 22.63], [-2.8, 2.05, 22.83], [-0.93, 0.03, 23.11], [-2.74, -0.02, 24.88], [-0.93, 1.88, 25.29], [-0.93, 3.63, 25.49], [-0.92, 3.79, 27.16], [-17.52, 0.11, 7.35], [-17.52, 0.28, 9.0], [-17.52, 2.02, 9.22], [-15.67, 3.89, 9.54], [-17.52, 0.0, 11.38], [-15.67, 1.88, 11.68], [-15.67, 3.61, 11.91], [-15.67, 3.77, 13.57], [-17.51, 1.82, 14.17], [-17.51, 1.65, 15.83], [-17.51, 3.82, 16.06], [-15.67, 1.95, 16.36], [-17.51, 1.95, 18.18], [-15.67, 0.08, 18.49], [-15.67, 2.25, 18.71], [-15.67, 2.08, 20.38], [-17.51, 0.13, 20.97], [-17.51, 0.32, 22.63], [-17.5, 2.05, 22.84], [-15.66, 0.02, 23.17], [-17.54, -0.02, 24.88], [-15.67, 1.88, 25.29], [-15.72, 3.63, 25.49], [-16.03, 3.78, 27.12], [-6.88, 3.77, 61.76], [-8.32, 1.82, 60.73], [-0.83, 3.77, 60.53], [-5.52, 3.76, 59.63], [-6.84, 1.81, 58.62], [-2.81, 3.76, 58.95], [-2.05, 1.81, 57.48], [-8.75, 3.74, 57.09], [-4.91, 3.78, 56.1], [-3.46, 1.83, 55.28], [-7.87, 1.8, 55.04], [-1.84, 3.75, 54.08], [-6.4, 3.73, 54.04], [-0.18, 1.86, 53.01], [-4.74, 1.85, 52.97], [-7.93, 3.79, 52.01], [-3.12, 3.76, 51.77], [-1.67, 1.81, 50.95], [-7.36, 1.83, 49.76], [-4.69, 3.77, 49.71], [-3.84, 1.82, 48.3], [-18.29, 3.77, 48.11], [-1.29, 1.8, 47.21], [-5.9, 1.82, 46.68], [-7.6, 3.77, 45.94], [-3.06, 3.78, 45.25], [-18.37, 1.81, 45.06], [-4.61, 1.82, 44.37], [-6.31, 3.77, 43.63], [-1.71, 3.79, 43.09], [-3.14, 1.83, 42.2], [-8.37, 3.77, 42.01], [-7.52, 1.82, 40.6], [-4.86, 3.76, 40.55], [-1.32, 3.78, 39.36], [-18.31, 1.83, 38.54], [-4.28, 1.8, 38.3], [-7.48, 3.75, 37.34], [-2.82, 3.73, 37.3], [-5.81, 1.86, 36.27], [-1.16, 1.85, 36.23], [-4.34, 3.79, 35.27], [-8.75, 3.76, 35.03], [-7.3, 1.81, 34.21], [-3.45, 1.86, 33.08], [-0.98, 3.78, 32.8], [-0.31, 1.83, 31.21], [-5.38, 3.79, 31.84], [-6.82, 1.84, 31.01], [-2.51, 1.84, 29.94], [-4.2, 3.79, 29.45], [-5.79, 1.84, 28.76], [-16.1, 3.77, 61.76], [-17.53, 1.82, 60.73], [-10.05, 3.77, 60.53], [-14.73, 3.76, 59.63], [-16.06, 1.81, 58.62], [-12.02, 3.76, 58.95], [-11.27, 1.81, 57.48], [-17.96, 3.74, 57.09], [-14.13, 3.78, 56.1], [-12.68, 1.83, 55.28], [-17.09, 1.8, 55.04], [-11.06, 3.75, 54.08], [-15.62, 3.73, 54.04], [-9.4, 1.86, 53.01], [-13.96, 1.85, 52.97], [-17.14, 3.79, 52.01], [-12.34, 3.76, 51.77], [-10.89, 1.81, 50.95], [-16.58, 1.83, 49.76], [-13.91, 3.77, 49.71], [-13.06, 1.82, 48.3], [-9.07, 3.77, 48.11], [-10.51, 1.8, 47.21], [-15.12, 1.82, 46.68], [-16.82, 3.77, 45.94], [-12.28, 3.78, 45.25], [-9.15, 1.81, 45.06], [-13.82, 1.82, 44.37], [-15.52, 3.77, 43.63], [-10.92, 3.79, 43.09], [-12.36, 1.83, 42.2], [-17.59, 3.77, 42.01], [-16.74, 1.82, 40.6], [-14.08, 3.76, 40.55], [-10.54, 3.78, 39.36], [-9.09, 1.83, 38.54], [-13.5, 1.8, 38.3], [-16.69, 3.75, 37.34], [-12.03, 3.73, 37.3], [-15.03, 1.86, 36.27], [-10.37, 1.85, 36.23], [-13.56, 3.79, 35.27], [-17.97, 3.76, 35.03], [-16.52, 1.81, 34.21], [-12.91, 1.85, 33.03], [-10.35, 3.79, 33.03], [-9.52, 1.84, 31.59], [-14.69, 3.79, 31.59], [-15.98, 1.84, 30.51], [-11.49, 1.83, 30.09], [-13.05, 3.78, 29.42], [-14.44, 1.83, 28.51]], "largest_force_eV_per_A": 0.07}, "notes_on_the_results": {"warnings": ["In₆S₇'s bare levels, and so the dipole, are those of its partly filled plane, and may be far from a real surface's. So may the line-up, where the crystals hardly bond.", "In r²SCAN's narrower gaps the two crystals' bands overlap, so charge that passes between them may make the offsets too small."]}, "run_times": ["structure search with the learned potential PET-MAD and D3 (224 atoms): 734 s on 16 vCPUs (AMD EPYC).", "r²SCAN+rVV10 potentials and edges of a bulk crystal in our DFT code, 2 runs (16 to 26 atoms): 6 to 20 s each on 16 vCPUs (AMD EPYC).", "HSE06 band edges of a bulk crystal in our DFT code (16 atoms): 13 s on 16 vCPUs (Intel Xeon).", "HSE06 band edges of a bulk crystal in our DFT code (26 atoms): 10 s on 60 vCPUs (AMD EPYC).", "r²SCAN+rVV10 relaxation of a slab in our DFT code, 3 runs (104 to 224 atoms): 164 to 1,729 s each on 16 vCPUs (AMD EPYC, Intel Xeon).", "r²SCAN+rVV10 single point of a slab in our DFT code (224 atoms): 385 s on 60 vCPUs (Intel Xeon).", "r²SCAN+rVV10 single point of a slab in our DFT code, 2 runs (104 to 120 atoms): 111 to 178 s each on 16 vCPUs (AMD EPYC, Intel Xeon)."]}